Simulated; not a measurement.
{"material": "I4₁/a CaWO₄(001) on P6₃mc CdSe(11-20)", "family": "junctions of semiconductors and insulators", "design": {"substrate": "CdSe", "film": "CaWO4", "fit": 1}, "method": "One abrupt interface between two stoichiometric slabs in vacuum, at 0 K, with the film strained to the substrate. Indices are on the axes of each space group's standard setting. Each crystal was relaxed beforehand in r²SCAN+rVV10 in VASP. The learned potential PET-MAD ranked its faces and endings, and with D3 chose the arrangement, and but for magnetic metals and some other magnets set the film's thinning and inner displacements and each slab's far face, which DFT holds as they are. r²SCAN+rVV10 in our DFT code (PAW, 480 eV, dipole correction) relaxed up to 6 Å on each side of the interface, and the same atoms of each slab alone, for up to three pairs of endings. The values are those of the pair with the highest work of separation less the cost of its two cuts, which is the potential's less what the bare slabs gain in DFT. Band edges are those of the unstrained bulk crystals in HSE06, plus any spin–orbit shift from r²SCAN in VASP, lined up by the atoms' potentials in each slab's middle, and followed to the interface along any field there.", "check_against_measurements": {"summary": "The valence offsets were compared with published measurements on 103 pairs, whatever face was measured, and the conduction offsets on 40, many of them derived from measured gaps. They were 0.91 and 0.93 eV off (root mean square). Half of the valence offsets were within 0.38 eV, but 19 missed by over 1 eV, and the worst by 3.9 eV. Sorted afterwards, those with a face that is said to be made neutral by a partly filled plane, or with a warning of a field, did no better than predicting no change, and those with a gap of over 6 eV were about 1.2 eV off. The work and the dipole are unchecked. About a fifth of the library was added after this comparison: most of its magnets, ordered alloys and semimetals, every crystal of over 24 atoms, and those with Pr, Nd or a noble gas.", "properties": {"valence offset": {"bar": "missed, with a mean error in a change of 0.92 eV, against a bar of 0.35 and 1.76 for predicting no change", "least_change_taken_as_resolved": "0.95 eV"}, "conduction offset": {"bar": "missed, with a mean error in a change of 0.70 eV, against a bar of 0.35 and 1.42 for predicting no change", "least_change_taken_as_resolved": "0.95 eV"}}}, "known_limit": "Our DFT code often warns that a k-mesh, which is shifted off Γ, lacks the crystal's symmetry. For 107 bulk crystals with that warning, the HSE06 gaps were within 0.1 eV of VASP's. Its effect on the slabs is untested.", "warnings": ["Nothing tests how far the two crystals would react in time, or whether this interface could be grown. Other faces, endings or oxygen contents can give very different values."], "substrate": {"formula": "CdSe", "space_group": "P6_3mc", "lattice_lengths_A": [4.328, 4.328, 7.049], "face": "(11-20)", "cells_in_the_ending": 1, "outer_planes_before_relaxing": "Cd₂Se₂, Cd₂Se₂ at 2.2 Å", "on_the_relaxed_bare_face": "each element's outermost atom lies at a depth of 0.0 Å for Se and 0.7 Å for Cd", "hse06_gap_eV": 1.46, "r2scan_rvv10_gap_without_spin_orbit_coupling_eV": 1.08, "spin_orbit_coupling_included": true, "bare_ionisation_energy_eV": 6.15, "bare_electron_affinity_eV": 4.69}, "film": {"formula": "CaWO4", "space_group": "I4_1/a", "lattice_lengths_A": [5.222, 5.222, 11.258], "face": "(001)", "cells_in_the_ending": 1, "outer_planes_before_relaxing": "O₂, CaW at 1.0 Å, O₂ at 2.0 Å, O₂ at 2.8 Å", "on_the_relaxed_bare_face": "each element's outermost atom lies at a depth of 0.0 Å for O, 1.0 Å for W and 1.0 Å for Ca", "note": "The lattice lengths are the unstrained crystal's, and the bare levels the strained film's.", "hse06_gap_eV": 5.58, "r2scan_rvv10_gap_without_spin_orbit_coupling_eV": 4.54, "spin_orbit_coupling_included": true, "bare_ionisation_energy_eV": 8.59, "bare_electron_affinity_eV": 3.01}, "fit": "2 cells of CaWO₄(001) on 1 of CdSe(11-20), with [1-10] along [0001], in 52.8 Å² and 128 atoms; the film is strained by +1.5% and −4.5% in the plane and +1.1% along its normal", "values": {"valence_offset_eV": -2.81, "conduction_offset_eV": 1.32, "work_of_separation_J_per_m2": 0.52, "shortest_distance_across_A": 2.39, "interface_dipole_eV": -0.37, "alignment": "straddling (type I), with the lower conduction edge in CdSe and the higher valence edge in CdSe"}, "standard_errors": {}, "definitions": {"valence_offset_eV": "The film's valence edge less the substrate's.", "conduction_offset_eV": "The film's conduction edge less the substrate's.", "work_of_separation_J_per_m2": "The energy to part the interface into two relaxed slabs, with the film still strained.", "shortest_distance_across_A": "The shortest distance between an atom of the substrate and one of the film.", "interface_dipole_eV": "How far joining raises the film's levels against the substrate's, from where a common vacuum level puts them."}, "search": ["the learned potential PET-MAD, with D3's dispersion, relaxed 32 placings, and has a work of separation of 0.51 J/m² for this one", "CdSe ends, before relaxing and in one cell of its face, in Cd₂Se₂, Cd₂Se₂ at 2.2 Å", "CaWO₄ ends, before relaxing and in one cell of its face, in O₂, CaW at 1.0 Å, O₂ at 2.0 Å, O₂ at 2.8 Å"], "other_endings": [], "bonding": "shortest distance across 2.39 Å (O–Cd, the film's atom first); contacts within 1.17 times their covalent radii and 0.7 Å of both atoms' shortest: O–Cd 3.8 per nm² at 2.39–2.41 Å, Ca–Se 3.8 per nm² at 3.04 Å", "structure": {"cell_A": [[7.049, 0.0, 0.0], [0.0, 7.497, 0.0], [0.0, 0.0, 56.0]], "symbols": "Cd Cd Se Se Cd Cd Se Se Cd Cd Se Se Cd Cd Se Se Cd Cd Se Se Cd Cd Se Se Cd Cd Se Se Cd Cd Se Se Cd Cd Se Se Cd Cd Se Se Cd Cd Se Se O O Ca W O O O O Ca W O O O O Ca W O O O O Ca W O O O O Ca W O O O O Ca W O O O O Ca W O O O O Ca W O O O O Ca W O O O O Ca W O O O O Ca W O O O O Ca W O O O O Ca W O O O O Ca W O O", "substrate_atoms": 44, "positions_from_the_learned_potential_A": [[6.67, 4.56, 7.25], [3.14, 2.93, 7.25], [4.26, 5.13, 6.56], [0.74, 2.36, 6.56], [7.03, 1.24, 8.8], [3.5, 6.25, 8.8], [4.35, 1.27, 8.89], [0.82, 6.22, 8.89], [7.02, 4.98, 11.07], [3.49, 2.51, 11.07], [4.36, 5.01, 11.01], [0.84, 2.48, 11.01], [7.05, 1.25, 13.19], [3.52, 6.25, 13.19], [4.39, 1.25, 13.19], [0.87, 6.25, 13.19], [7.05, 5.0, 15.36], [3.52, 2.5, 15.36], [4.39, 5.0, 15.36], [0.87, 2.5, 15.36], [7.05, 1.25, 17.52], [3.52, 6.25, 17.52], [4.39, 1.25, 17.52], [0.87, 6.25, 17.52], [7.05, 5.0, 19.69], [3.52, 2.5, 19.69], [4.39, 5.0, 19.69], [0.87, 2.5, 19.69], [7.05, 1.25, 21.85], [3.52, 6.25, 21.85], [4.39, 1.25, 21.85], [0.87, 6.25, 21.85], [0.01, 4.97, 24.0], [3.53, 2.53, 24.0], [4.4, 5.03, 24.01], [0.88, 2.46, 24.02], [0.03, 1.14, 26.17], [3.5, 6.34, 26.13], [4.43, 1.32, 26.16], [0.86, 6.14, 26.2], [6.82, 4.54, 28.04], [3.42, 2.87, 28.03], [4.35, 5.26, 28.33], [0.92, 2.24, 28.37], [5.91, 1.91, 49.44], [1.68, 1.62, 49.44], [3.8, 1.76, 48.44], [3.8, 5.51, 48.41], [4.0, 7.11, 47.54], [3.6, 3.92, 47.55], [5.31, 2.07, 46.65], [2.28, 1.46, 46.65], [2.04, 3.64, 45.68], [5.56, 3.64, 45.78], [3.43, 7.08, 44.73], [4.16, 3.95, 44.73], [2.4, 2.06, 43.8], [5.2, 1.47, 43.79], [3.8, 5.52, 42.82], [3.8, 1.77, 42.74], [4.07, 3.27, 41.79], [3.53, 0.27, 41.79], [1.76, 2.14, 40.98], [5.84, 1.4, 40.97], [5.56, 3.64, 39.95], [2.04, 3.64, 40.03], [3.43, 3.34, 38.98], [4.17, 0.19, 38.97], [5.93, 2.06, 38.11], [1.67, 1.47, 38.1], [3.8, 1.77, 37.12], [3.8, 5.52, 37.05], [4.07, 7.02, 36.1], [3.53, 4.02, 36.1], [5.27, 2.13, 35.26], [2.31, 1.43, 35.25], [2.04, 3.64, 34.21], [5.56, 3.65, 34.34], [3.44, 7.18, 33.3], [4.16, 3.9, 33.27], [2.28, 2.08, 32.29], [5.32, 1.37, 32.39], [3.88, 5.3, 31.33], [3.78, 1.49, 31.47], [4.14, 2.79, 30.31], [3.52, 0.02, 30.56], [2.38, 5.66, 49.44], [5.21, 5.37, 49.44], [0.27, 5.51, 48.44], [0.27, 1.77, 48.41], [0.48, 3.36, 47.54], [0.07, 0.17, 47.55], [1.79, 5.82, 46.65], [5.81, 5.21, 46.65], [5.56, 7.39, 45.68], [2.03, 7.39, 45.78], [6.95, 3.33, 44.73], [0.64, 0.2, 44.73], [5.93, 5.81, 43.8], [1.67, 5.21, 43.79], [0.27, 1.77, 42.82], [0.27, 5.52, 42.74], [0.55, 7.02, 41.79], [0.0, 4.02, 41.79], [5.29, 5.89, 40.98], [2.31, 5.15, 40.97], [2.04, 7.39, 39.95], [5.56, 7.39, 40.03], [6.96, 7.09, 38.98], [0.64, 3.94, 38.97], [2.4, 5.81, 38.11], [5.2, 5.21, 38.1], [0.27, 5.52, 37.12], [0.27, 1.77, 37.05], [0.55, 3.27, 36.1], [0.0, 0.27, 36.1], [1.76, 5.86, 35.26], [5.85, 5.16, 35.26], [5.56, 7.4, 34.28], [2.03, 7.39, 34.37], [6.96, 3.37, 33.29], [0.64, 0.1, 33.28], [5.79, 5.91, 32.46], [1.81, 5.22, 32.3], [0.21, 1.96, 31.32], [0.27, 5.77, 31.52], [0.44, 7.2, 30.53], [6.94, 4.41, 30.44]], "relaxed_positions_A": [[6.67, 4.56, 7.25], [3.14, 2.93, 7.25], [4.26, 5.13, 6.56], [0.74, 2.36, 6.56], [7.03, 1.24, 8.8], [3.5, 6.25, 8.8], [4.35, 1.27, 8.89], [0.82, 6.22, 8.89], [7.02, 4.98, 11.07], [3.49, 2.51, 11.07], [4.36, 5.01, 11.01], [0.84, 2.48, 11.01], [7.05, 1.25, 13.19], [3.52, 6.25, 13.19], [4.39, 1.25, 13.19], [0.87, 6.25, 13.19], [7.05, 5.0, 15.36], [3.52, 2.5, 15.36], [4.39, 5.0, 15.36], [0.87, 2.5, 15.36], [7.05, 1.25, 17.52], [3.52, 6.25, 17.52], [4.39, 1.25, 17.52], [0.87, 6.25, 17.52], [7.05, 5.0, 19.69], [3.52, 2.5, 19.69], [4.39, 5.0, 19.69], [0.87, 2.5, 19.69], [7.05, 1.25, 21.85], [3.52, 6.25, 21.85], [4.39, 1.25, 21.85], [0.87, 6.25, 21.85], [0.01, 4.96, 23.99], [3.53, 2.53, 23.99], [4.4, 5.03, 24.01], [0.88, 2.46, 24.02], [0.03, 1.13, 26.16], [3.49, 6.35, 26.12], [4.43, 1.33, 26.16], [0.86, 6.13, 26.21], [6.82, 4.53, 28.03], [3.42, 2.88, 28.03], [4.35, 5.27, 28.33], [0.92, 2.23, 28.37], [5.9, 1.92, 49.42], [1.68, 1.63, 49.42], [3.79, 1.77, 48.41], [3.79, 5.52, 48.38], [4.0, 7.11, 47.52], [3.59, 3.93, 47.52], [5.31, 2.08, 46.62], [2.28, 1.46, 46.62], [2.03, 3.65, 45.65], [5.55, 3.64, 45.75], [3.43, 7.08, 44.7], [4.16, 3.96, 44.7], [2.4, 2.07, 43.77], [5.19, 1.47, 43.76], [3.79, 5.52, 42.79], [3.79, 1.77, 42.71], [4.07, 3.28, 41.77], [3.52, 0.27, 41.76], [1.76, 2.15, 40.95], [5.83, 1.4, 40.94], [5.56, 3.65, 39.92], [2.03, 3.65, 40.0], [3.43, 3.34, 38.95], [4.16, 0.19, 38.94], [5.92, 2.07, 38.08], [1.67, 1.47, 38.07], [3.79, 1.77, 37.1], [3.79, 5.52, 37.02], [4.07, 7.02, 36.07], [3.52, 4.02, 36.07], [5.28, 2.13, 35.26], [2.29, 1.44, 35.26], [2.04, 3.64, 34.2], [5.56, 3.65, 34.34], [3.44, 7.21, 33.3], [4.15, 3.88, 33.27], [2.27, 2.07, 32.29], [5.32, 1.38, 32.42], [3.88, 5.29, 31.33], [3.78, 1.47, 31.49], [4.15, 2.76, 30.31], [3.53, -0.01, 30.58], [2.38, 5.67, 49.42], [5.2, 5.38, 49.42], [0.27, 5.52, 48.41], [0.27, 1.77, 48.38], [0.47, 3.36, 47.52], [0.07, 0.18, 47.52], [1.78, 5.83, 46.62], [5.8, 5.21, 46.62], [5.56, 7.39, 45.65], [2.03, 7.39, 45.75], [6.95, 3.33, 44.7], [0.64, 0.21, 44.7], [5.92, 5.82, 43.77], [1.67, 5.22, 43.76], [0.27, 1.77, 42.79], [0.27, 5.52, 42.71], [0.55, 7.02, 41.77], [-0.0, 4.02, 41.76], [5.28, 5.9, 40.95], [2.31, 5.15, 40.94], [2.03, 7.4, 39.92], [5.56, 7.4, 40.0], [6.95, 7.09, 38.95], [0.64, 3.94, 38.94], [2.4, 5.82, 38.08], [5.19, 5.22, 38.07], [0.27, 5.52, 37.1], [0.27, 1.77, 37.02], [0.55, 3.28, 36.07], [-0.0, 0.27, 36.07], [1.78, 5.86, 35.26], [5.83, 5.16, 35.27], [5.56, 7.41, 34.27], [2.03, 7.4, 34.37], [6.97, 3.39, 33.28], [0.63, 0.09, 33.28], [5.79, 5.89, 32.49], [1.81, 5.24, 32.32], [0.2, 1.98, 31.31], [0.27, 5.78, 31.54], [0.42, 7.22, 30.55], [6.95, 4.43, 30.44]], "largest_force_eV_per_A": 0.052}, "run_times": ["structure search with the learned potential PET-MAD and D3 (128 atoms): 336 s on 16 vCPUs (AMD EPYC).", "r²SCAN+rVV10 potentials and edges of a bulk crystal in our DFT code, 2 runs (4 to 12 atoms): 6 to 8 s each on 16 vCPUs (AMD EPYC, Intel Xeon).", "HSE06 band edges of a bulk crystal in our DFT code, 2 runs (4 to 12 atoms): 14 to 26 s each on 16 vCPUs (AMD EPYC, Intel Xeon).", "r²SCAN+rVV10 relaxation of a slab in our DFT code, 3 runs (44 to 128 atoms): 39 to 163 s each on 16 vCPUs (AMD EPYC).", "r²SCAN+rVV10 single point of a slab in our DFT code, 3 runs (44 to 128 atoms): 49 to 208 s each on 16 vCPUs (AMD EPYC)."]}